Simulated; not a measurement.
{"material": "I4/mmm NbGa₃(101) on P4/nmm LaOF(101)", "family": "metals on semiconductors and insulators", "design": {"substrate": "LaOF", "film": "NbGa3", "fit": 1}, "method": "One abrupt interface between two stoichiometric slabs in vacuum, at 0 K, with the film strained to the substrate. Indices are on the axes of each space group's standard setting. Each crystal was relaxed beforehand in r²SCAN+rVV10 in VASP. The learned potential PET-MAD ranked its faces and endings, and with D3 chose the arrangement, and but for magnetic metals and some other magnets set the film's thinning and inner displacements and each slab's far face, which DFT holds as they are. r²SCAN+rVV10 in our DFT code (PAW, 480 eV, dipole correction) relaxed up to 6 Å on each side of the interface, and the same atoms of each slab alone, for up to three pairs of endings. The values are those of the pair with the highest work of separation less the cost of its two cuts, which is the potential's less what the bare slabs gain in DFT. Band edges are those of the unstrained bulk crystals in HSE06, plus any spin–orbit shift from r²SCAN in VASP, lined up by the atoms' potentials in each slab's middle, and followed to the interface along any field there.", "check_against_measurements": {"summary": "The barriers were compared with published measurements on 249 pairs, whatever face was measured and with a pair's two barriers related by its measured gap, and were 0.45 eV off for electrons and 0.53 for holes (root mean square), with the largest misses on wide gaps. Their differences between two substrates under one metal beat predicting none, though for electrons only narrowly without the gaps of over 5 eV, but those between two metals on one substrate didn't: they were 0.44 eV off against 0.38, though 70% of those measured at 0.2 eV or more had the right sign. The works were compared with those of 62 pairs, mostly from liquid drops on ceramics or glass and then raised by 28% (the median by which the solid metals' calculated surface energies exceed their liquids' measured surface tensions), and were 0.76 J/m² too high on average, most of all on nitrides, SiC and diamond, and their differences were worse than predicting none (1.04 against 0.54 J/m²). The dipole is unchecked. Where two metals' barriers were calculated to differ by 0.65 eV or more, the measured difference was typically a third of that, so a ranking of metals is the calculation's, and may not hold in real contacts. The 25 electron barriers that were calculated at 0.6 eV or less, with 1.5 eV or more for holes, were 0.5 eV too low on average. About a fifth of the library was added after this comparison: most of its magnets, ordered alloys and semimetals, every crystal of over 24 atoms, and those with Pr, Nd or a noble gas. Eleven electron barriers with those metals, seven of them Cr's, were then 0.77 eV off, or 0.43 without Cr on BN, which was 2.2 eV too low. Three more were stopped unfinished.", "properties": {"electron barrier": {"bar": "missed, with an error in a change of substrate of 0.63 eV, against a bar of 0.40 and 1.31 for predicting no change", "least_change_taken_as_resolved": "0.65 eV"}, "hole barrier": {"bar": "missed, with an error in a change of substrate of 0.80 eV, against a bar of 0.40 and 1.71 for predicting no change", "least_change_taken_as_resolved": "0.8 eV"}}, "failed": {"a barrier's change between two metals on one substrate": "an error of 0.44 eV, against a bar of 0.40 and 0.38 for predicting no change", "work of separation": "an error in a change of 1.04 J/m², against a bar of 0.45 and 0.54 for predicting no change"}}, "known_limit": "Against measurements of liquid metals on crystals with a gap, this method's works of separation did worse than predicting no change. They are those of ideal, clean faces, and can be many times the measured ones, above all on diamond, SiC and nitrides.", "warnings": ["Nothing tests whether the two crystals would react, or whether this interface could be grown. Other faces, endings or oxygen contents can give very different values."], "caution": "Some of these results are doubtful; see the notes after them.", "substrate": {"formula": "LaOF", "space_group": "P4/nmm", "lattice_lengths_A": [4.059, 4.059, 5.797], "face": "(101)", "cells_in_the_ending": 1, "outer_planes_before_relaxing": "OF, La₂ at 0.8 Å, OF at 1.7 Å", "hse06_gap_eV": 6.39, "r2scan_rvv10_gap_without_spin_orbit_coupling_eV": 5.02, "spin_orbit_coupling_included": true, "bare_ionisation_energy_eV": 6.68, "bare_electron_affinity_eV": 0.29}, "film": {"formula": "NbGa3", "space_group": "I4/mmm", "lattice_lengths_A": [3.779, 3.779, 8.69], "face": "(101)", "cells_in_the_ending": 1, "outer_planes_before_relaxing": "Ga, Nb at 0.9 Å, Ga at 1.7 Å, Ga at 2.6 Å", "note": "The lattice lengths are the unstrained crystal's, and the bare levels the strained film's.", "bare_work_function_eV": 4.61}, "fit": "5 cells of NbGa₃(101) on 3 of LaOF(101), with [1-3-1] along [10-1], in 86.2 Å² and 188 atoms; the film is strained by +0.7% and −4.5% in the plane and +1.7% along its normal", "values": {"electron_barrier_eV": 2.78, "hole_barrier_eV": 3.62, "work_of_separation_J_per_m2": 1.03, "shortest_distance_across_A": 1.96, "interface_dipole_eV": 1.55}, "standard_errors": {}, "definitions": {"electron_barrier_eV": "The substrate's conduction edge less the Fermi level.", "hole_barrier_eV": "The Fermi level less the substrate's valence edge.", "work_of_separation_J_per_m2": "The energy to part the interface into two relaxed slabs, with the film still strained.", "shortest_distance_across_A": "The shortest distance between an atom of the substrate and one of the film.", "interface_dipole_eV": "How far joining raises the film's levels against the substrate's, from where a common vacuum level puts them."}, "search": ["the learned potential PET-MAD, with D3's dispersion, relaxed 32 placings of 2 pairs of endings, and has a work of separation of 1.06 J/m² for this one", "LaOF ends, before relaxing and in one cell of its face, in OF, La₂ at 0.8 Å, OF at 1.7 Å", "NbGa₃ ends, before relaxing and in one cell of its face, in Ga, Nb at 0.9 Å, Ga at 1.7 Å, Ga at 2.6 Å"], "other_endings": ["in the same DFT with NbGa₃ ending in Ga, Ga at 0.9 Å, Nb at 1.7 Å, Ga at 2.6 Å, which ranks 0.18 J/m² behind: electron barrier 2.77 eV, hole barrier 3.62 eV, dipole +1.18 eV and work of separation 0.82 J/m² (its joined cell's furthest atom, of Ga, moved 0.79 Å)"], "bonding": "shortest distance across 1.96 Å (Nb–O, the film's atom first); contacts within 1.17 times their covalent radii and 0.7 Å of both atoms' shortest: Nb–O 2.3 per nm² at 1.96–2.33 Å, Ga–O 2.3 per nm² at 1.96–2.02 Å, Nb–F 1.2 per nm² at 2.49 Å, Ga–La 8.1 per nm² at 3.25–3.81 Å, Nb–La 2.3 per nm² at 3.72–3.86 Å", "structure": {"cell_A": [[0.0, 7.077, 0.0], [-12.176, 0.0, 0.0], [0.0, 0.0, 46.08]], "symbols": "O F La La O F O F La La O F O F La La O F O F La La O F O F La La O F O F La La O F O F La La O F O F La La O F O F La La O F O F La La O F O F La La O F O F La La O F O F La La O F O F La La O F O F La La O F O F La La O F O F La La O F O F La La O F Ga Ga Nb Ga Ga Ga Nb Ga Ga Ga Nb Ga Ga Ga Nb Ga Ga Ga Nb Ga Ga Ga Nb Ga Ga Ga Nb Ga Ga Ga Nb Ga Ga Ga Nb Ga Ga Ga Nb Ga Ga Ga Nb Ga Ga Ga Nb Ga Ga Ga Nb Ga Ga Ga Nb Ga Ga Ga Nb Ga Ga Ga Nb Ga Ga Ga Nb Ga Ga Ga Nb Ga Ga Ga Nb Ga Ga Ga Nb Ga", "substrate_atoms": 108, "positions_from_the_learned_potential_A": [[-6.09, 1.32, 6.57], [-8.11, 4.91, 6.58], [-8.11, 0.35, 7.25], [-6.09, 3.52, 7.46], [-8.12, 2.5, 8.21], [-6.09, 6.05, 8.24], [-6.09, 3.67, 9.82], [-8.11, 0.15, 9.81], [-8.12, 2.65, 10.56], [-6.09, 5.86, 10.78], [-8.12, 4.84, 11.51], [-6.09, 1.3, 11.51], [-6.09, 6.01, 13.17], [-8.12, 2.47, 13.17], [-8.12, 4.98, 13.89], [-6.09, 1.12, 14.11], [-8.12, 0.09, 14.83], [-6.09, 3.63, 14.83], [-6.09, 1.26, 16.49], [-8.12, 4.8, 16.49], [-8.12, 0.23, 17.21], [-6.09, 3.45, 17.44], [-8.12, 2.42, 18.16], [-6.09, 5.96, 18.16], [-6.09, 3.58, 19.82], [-8.12, 0.05, 19.82], [-8.12, 2.54, 20.53], [-6.11, 5.78, 20.77], [-8.16, 4.73, 21.55], [-6.15, 1.21, 21.48], [-6.15, 6.05, 23.15], [-8.31, 2.18, 23.17], [-8.1, 4.78, 23.87], [-6.08, 1.06, 24.08], [-8.11, 6.85, 25.11], [-6.1, 3.44, 23.5], [-2.03, 1.32, 6.57], [-4.05, 4.91, 6.58], [-4.06, 0.35, 7.25], [-2.03, 3.52, 7.46], [-4.06, 2.5, 8.21], [-2.03, 6.05, 8.24], [-2.03, 3.67, 9.82], [-4.06, 0.15, 9.81], [-4.06, 2.65, 10.56], [-2.03, 5.86, 10.78], [-4.06, 4.84, 11.51], [-2.03, 1.3, 11.51], [-2.03, 6.01, 13.17], [-4.06, 2.47, 13.17], [-4.06, 4.98, 13.89], [-2.03, 1.12, 14.11], [-4.06, 0.09, 14.83], [-2.03, 3.63, 14.83], [-2.03, 1.26, 16.49], [-4.06, 4.8, 16.49], [-4.06, 0.23, 17.21], [-2.03, 3.45, 17.44], [-4.06, 2.42, 18.16], [-2.03, 5.96, 18.16], [-2.03, 3.58, 19.82], [-4.06, 0.05, 19.82], [-4.07, 2.56, 20.53], [-2.01, 5.76, 20.73], [-4.06, 4.8, 21.49], [-1.99, 1.21, 21.41], [-1.92, 6.09, 23.11], [-4.07, 2.12, 23.01], [-4.04, 4.91, 23.79], [-2.0, 1.13, 23.93], [-4.02, 0.07, 24.65], [-2.01, 3.49, 23.31], [-10.15, 1.32, 6.57], [-12.17, 4.91, 6.58], [-12.17, 0.35, 7.25], [-10.15, 3.52, 7.46], [-12.17, 2.5, 8.21], [-10.15, 6.05, 8.24], [-10.15, 3.67, 9.82], [-12.17, 0.15, 9.81], [-0.0, 2.65, 10.56], [-10.15, 5.86, 10.78], [0.0, 4.84, 11.51], [-10.15, 1.3, 11.51], [-10.15, 6.01, 13.17], [0.0, 2.47, 13.17], [0.0, 4.98, 13.89], [-10.15, 1.12, 14.11], [0.0, 0.09, 14.83], [-10.15, 3.63, 14.83], [-10.15, 1.26, 16.49], [0.0, 4.8, 16.49], [0.0, 0.23, 17.21], [-10.15, 3.45, 17.44], [0.0, 2.42, 18.16], [-10.15, 5.96, 18.16], [-10.15, 3.58, 19.82], [0.0, 0.05, 19.82], [-12.16, 2.55, 20.52], [-10.15, 5.78, 20.77], [-12.14, 4.74, 21.51], [-10.14, 1.16, 21.48], [-10.18, 5.98, 23.25], [-11.98, 2.2, 23.13], [-0.05, 4.85, 23.83], [-10.15, 1.0, 24.23], [-0.06, 0.11, 25.3], [-10.33, 3.51, 24.86], [-8.87, 0.08, 39.51], [-11.37, 6.78, 38.84], [-11.63, 2.21, 37.88], [-9.53, 0.57, 36.95], [-0.09, 0.33, 36.15], [-10.13, 5.76, 35.23], [-10.46, 1.28, 34.36], [-8.36, 6.71, 33.48], [-11.1, 6.49, 32.6], [-11.41, 2.0, 31.69], [-9.31, 0.36, 30.84], [-12.05, 0.14, 29.88], [-9.92, 5.57, 29.05], [-10.25, 1.14, 27.98], [-10.56, 3.7, 27.25], [-11.0, 6.21, 26.6], [-11.3, 4.33, 39.51], [-1.63, 3.95, 38.84], [-1.89, 6.46, 37.88], [-11.96, 4.81, 36.95], [-2.52, 4.57, 36.15], [-0.39, 2.93, 35.23], [-0.72, 5.53, 34.36], [-10.79, 3.88, 33.48], [-1.36, 3.66, 32.6], [-1.64, 6.26, 31.7], [-11.72, 4.6, 30.84], [-2.34, 4.34, 30.0], [-0.24, 2.77, 28.99], [-0.6, 5.3, 28.15], [-0.88, 0.83, 27.3], [-1.39, 3.42, 26.49], [-4.0, 5.74, 39.51], [-6.5, 5.36, 38.84], [-6.76, 0.8, 37.88], [-4.66, 6.23, 36.95], [-7.39, 5.99, 36.15], [-5.26, 4.34, 35.23], [-5.59, 6.94, 34.36], [-3.49, 5.3, 33.48], [-6.23, 5.08, 32.6], [-6.53, 0.61, 31.74], [-4.43, 6.03, 30.9], [-7.22, 5.84, 30.0], [-5.18, 4.24, 29.16], [-5.47, 6.78, 28.13], [-5.71, 2.31, 27.55], [-5.86, 4.76, 26.55], [-1.56, 1.49, 39.51], [-4.06, 1.12, 38.84], [-4.33, 3.63, 37.88], [-2.22, 1.98, 36.95], [-4.96, 1.74, 36.15], [-2.83, 0.1, 35.23], [-3.16, 2.7, 34.36], [-1.05, 1.05, 33.48], [-3.79, 0.83, 32.6], [-4.1, 3.42, 31.73], [-1.97, 1.78, 30.89], [-4.76, 1.53, 29.99], [-2.63, 7.01, 29.13], [-3.02, 2.47, 28.16], [-3.3, 5.06, 27.54], [-3.71, 0.53, 26.52], [-6.43, 2.91, 39.51], [-8.93, 2.53, 38.84], [-9.2, 5.04, 37.88], [-7.09, 3.4, 36.95], [-9.83, 3.16, 36.15], [-7.7, 1.51, 35.23], [-8.03, 4.11, 34.36], [-5.92, 2.46, 33.48], [-8.66, 2.24, 32.6], [-8.99, 4.82, 31.71], [-6.88, 3.18, 30.88], [-9.66, 2.94, 29.89], [-7.6, 1.34, 29.07], [-7.82, 4.1, 28.16], [-8.14, 6.61, 27.07], [-8.21, 2.28, 26.59]], "relaxed_positions_A": [[-6.09, 1.32, 6.57], [-8.11, 4.91, 6.58], [-8.11, 0.35, 7.25], [-6.09, 3.52, 7.46], [-8.12, 2.5, 8.21], [-6.09, 6.05, 8.24], [-6.09, 3.67, 9.82], [-8.11, 0.15, 9.81], [-8.12, 2.65, 10.56], [-6.09, 5.86, 10.78], [-8.12, 4.84, 11.51], [-6.09, 1.3, 11.51], [-6.09, 6.01, 13.17], [-8.12, 2.47, 13.17], [-8.12, 4.98, 13.89], [-6.09, 1.12, 14.11], [-8.12, 0.09, 14.83], [-6.09, 3.63, 14.83], [-6.09, 1.26, 16.49], [-8.12, 4.8, 16.49], [-8.12, 0.23, 17.21], [-6.09, 3.45, 17.44], [-8.12, 2.42, 18.16], [-6.09, 5.96, 18.16], [-6.09, 3.58, 19.82], [-8.12, 0.05, 19.82], [-8.12, 2.53, 20.54], [-6.11, 5.78, 20.77], [-8.16, 4.72, 21.54], [-6.15, 1.19, 21.46], [-6.16, 6.02, 23.14], [-8.3, 2.19, 23.17], [-8.11, 4.75, 23.88], [-6.07, 1.02, 24.08], [-8.12, 6.89, 25.08], [-6.08, 3.42, 23.61], [-2.03, 1.32, 6.57], [-4.05, 4.91, 6.58], [-4.06, 0.35, 7.25], [-2.03, 3.52, 7.46], [-4.06, 2.5, 8.21], [-2.03, 6.05, 8.24], [-2.03, 3.67, 9.82], [-4.06, 0.15, 9.81], [-4.06, 2.65, 10.56], [-2.03, 5.86, 10.78], [-4.06, 4.84, 11.51], [-2.03, 1.3, 11.51], [-2.03, 6.01, 13.17], [-4.06, 2.47, 13.17], [-4.06, 4.98, 13.89], [-2.03, 1.12, 14.11], [-4.06, 0.09, 14.83], [-2.03, 3.63, 14.83], [-2.03, 1.26, 16.49], [-4.06, 4.8, 16.49], [-4.06, 0.23, 17.21], [-2.03, 3.45, 17.44], [-4.06, 2.42, 18.16], [-2.03, 5.96, 18.16], [-2.03, 3.58, 19.82], [-4.06, 0.05, 19.82], [-4.06, 2.55, 20.54], [-2.01, 5.77, 20.74], [-4.07, 4.8, 21.48], [-1.98, 1.19, 21.38], [-1.92, 6.08, 23.11], [-4.07, 2.05, 22.99], [-4.04, 4.88, 23.78], [-1.99, 1.11, 23.94], [-4.03, 0.01, 24.69], [-2.03, 3.46, 23.28], [-10.15, 1.32, 6.57], [-12.17, 4.91, 6.58], [-12.17, 0.35, 7.25], [-10.15, 3.52, 7.46], [-12.17, 2.5, 8.21], [-10.15, 6.05, 8.24], [-10.15, 3.67, 9.82], [-12.17, 0.15, 9.81], [-0.0, 2.65, 10.56], [-10.15, 5.86, 10.78], [0.0, 4.84, 11.51], [-10.15, 1.3, 11.51], [-10.15, 6.01, 13.17], [0.0, 2.47, 13.17], [0.0, 4.98, 13.89], [-10.15, 1.12, 14.11], [0.0, 0.09, 14.83], [-10.15, 3.63, 14.83], [-10.15, 1.26, 16.49], [0.0, 4.8, 16.49], [0.0, 0.23, 17.21], [-10.15, 3.45, 17.44], [0.0, 2.42, 18.16], [-10.15, 5.96, 18.16], [-10.15, 3.58, 19.82], [0.0, 0.05, 19.82], [-12.17, 2.54, 20.53], [-10.15, 5.78, 20.78], [-12.14, 4.74, 21.5], [-10.14, 1.16, 21.47], [-10.19, 5.98, 23.23], [-12.0, 2.16, 23.11], [-0.06, 4.84, 23.85], [-10.15, 1.01, 24.19], [-0.04, 0.1, 25.29], [-10.32, 3.49, 24.8], [-8.83, 0.09, 39.53], [-11.32, 6.78, 38.86], [-11.59, 2.22, 37.89], [-9.49, 0.57, 36.96], [-0.04, 0.33, 36.16], [-10.09, 5.77, 35.25], [-10.42, 1.29, 34.38], [-8.31, 6.72, 33.5], [-11.06, 6.5, 32.61], [-11.38, 2.03, 31.69], [-9.29, 0.38, 30.85], [-12.04, 0.16, 29.93], [-9.94, 5.63, 29.04], [-10.29, 1.17, 28.0], [-10.54, 3.76, 27.27], [-10.97, 6.23, 26.58], [-11.26, 4.33, 39.53], [-1.58, 3.95, 38.86], [-1.85, 6.46, 37.89], [-11.92, 4.82, 36.96], [-2.48, 4.58, 36.16], [-0.35, 2.94, 35.25], [-0.68, 5.53, 34.38], [-10.75, 3.89, 33.5], [-1.31, 3.67, 32.61], [-1.62, 6.27, 31.72], [-11.69, 4.63, 30.86], [-2.29, 4.37, 30.0], [-0.23, 2.81, 28.98], [-0.59, 5.37, 28.15], [-0.89, 0.88, 27.31], [-1.34, 3.44, 26.49], [-3.95, 5.75, 39.53], [-6.45, 5.37, 38.86], [-6.72, 0.8, 37.89], [-4.62, 6.23, 36.96], [-7.35, 6.0, 36.16], [-5.22, 4.35, 35.25], [-5.55, 6.95, 34.38], [-3.44, 5.3, 33.5], [-6.19, 5.08, 32.61], [-6.5, 0.63, 31.74], [-4.39, 6.05, 30.9], [-7.17, 5.86, 30.03], [-5.12, 4.26, 29.15], [-5.44, 6.83, 28.14], [-5.72, 2.36, 27.53], [-5.91, 4.85, 26.6], [-1.52, 1.5, 39.53], [-4.02, 1.12, 38.86], [-4.28, 3.63, 37.89], [-2.18, 1.99, 36.96], [-4.91, 1.75, 36.16], [-2.79, 0.11, 35.25], [-3.12, 2.7, 34.38], [-1.01, 1.06, 33.5], [-3.75, 0.84, 32.61], [-4.06, 3.44, 31.74], [-1.94, 1.8, 30.9], [-4.73, 1.56, 30.0], [-2.66, 7.09, 29.11], [-3.01, 2.55, 28.18], [-3.28, 5.14, 27.56], [-3.7, 0.63, 26.53], [-6.39, 2.92, 39.53], [-8.89, 2.54, 38.86], [-9.16, 5.05, 37.89], [-7.05, 3.4, 36.96], [-9.78, 3.17, 36.16], [-7.66, 1.52, 35.25], [-7.99, 4.12, 34.38], [-5.88, 2.47, 33.5], [-8.62, 2.25, 32.61], [-8.96, 4.85, 31.72], [-6.85, 3.21, 30.87], [-9.62, 2.98, 29.91], [-7.58, 1.35, 29.06], [-7.81, 4.13, 28.23], [-8.15, 6.64, 27.02], [-8.22, 2.33, 26.62]], "largest_force_eV_per_A": 0.048}, "notes_on_the_results": {"warnings": ["The joined cell has rearranged, moving an atom of F in LaOF by 1.5 Å, and another search could end elsewhere."]}, "run_times": ["structure search with the learned potential PET-MAD and D3 (188 atoms): 323 s on 16 vCPUs (AMD EPYC).", "r²SCAN+rVV10 potentials and edges of a bulk crystal in our DFT code (6 atoms): 4 s on 16 vCPUs (AMD EPYC).", "HSE06 band edges of a bulk crystal in our DFT code (6 atoms): 8 s on 16 vCPUs (AMD EPYC).", "r²SCAN+rVV10 relaxation of a slab in our DFT code, 5 runs (80 to 188 atoms): 52 to 759 s each on 16 vCPUs (AMD EPYC, Intel Xeon).", "r²SCAN+rVV10 single point of a slab in our DFT code, 2 runs (188 atoms): 423 to 447 s each on 60 vCPUs (AMD EPYC).", "r²SCAN+rVV10 single point of a slab in our DFT code, 3 runs (80 to 108 atoms): 64 to 331 s each on 16 vCPUs (AMD EPYC, Intel Xeon)."]}